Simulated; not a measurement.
{"formula": "Cm3SbO7", "space_group": "Cmcm", "property": "orbital make-up of the electronic states", "method": {"name": "r²SCAN, with Löwdin's projections of the states", "program": "our DFT code", "known_error": "In our tests on 61 crystals, our DFT code and VASP agreed within 0.05 eV on a centre and 1 point on a share nine times in ten, but another choice of orbitals often changes a share by 10 to 60% of itself, and typically moves a centre by 0.1 eV, or by 0.3 for an early metal's d and 0.7 for a metal's p."}, "notes": ["Our DFT code projects the states on free atoms' orbitals, made orthogonal by Löwdin's method, and our own script averages over energy, so counts and shares are approximate.", "A shell's centre is the mean energy of the middle 80% of its filled states, over all its element's atoms, and its marks are the means around their 10% and 90% points. Its count includes its share of the bonds, so a formally empty shell has one too.", "What a shell has below the lowest energy that is counted, as in the 2s bands of N, O and F, is left out, so its count can be short.", "Energies are from the valence-band top, and states are counted down to −12 eV, or −17 for Sb 5s. A shell may have gaps between its marks, so its centre is a mean and needn't be a level. Weight in a distant band can pull a mark far out, and the centre too.", "In reality the 5f states of Cm are much changed by spin–orbit coupling and by correlation, which are left out, so their figures are only a rough guide.", "The shares of the highest filled and the lowest empty state are means over any states that are degenerate with them. Those within 0.3 eV can differ, since a flatter band nearby can outweigh that state.", "The d shell of Cm is wide enough to take in part of the neighbours' states, so its weight in the filled states can be too high.", "These states are calculated without spin–orbit coupling, which would split Sb 5p.", "The remaining notes are on the crystal's structure and ground state.", "Nearly all the compounds of Cm from which the hull is built are copies of like elements' compounds, so a missing competing phase is likelier than usual.", "The gap in r²SCAN is typically 20 to 30% too narrow, by our tests.", "With spin–orbit coupling a gap in r²SCAN is usually too narrow, so it needn't be nearer the real one than the gap without.", "r²SCAN can choose the wrong magnetic order, or give one to a crystal that really has none."], "caution": "Some of these results are doubtful; see the notes after them.", "structure": {"cell": {"a": 7.61, "b": 10.816, "c": 7.656}, "sites": [["Cm", "4a", 0, 0, 0], ["Cm", "8g", 0.234, 0.2665, 0.25], ["Sb", "4b", 0, 0.5, 0], ["O", "4c", 0, 0.135, 0.25], ["O", "4c", 0, 0.4376, 0.25], ["O", "4c", 0, 0.8701, 0.25], ["O", "16h", 0.1914, 0.3778, 0.5298]], "relaxed_in": "r²SCAN", "starting_structure": "a guess, made by putting other elements into another crystal's structure, with its cell estimated from like compounds, by learned potentials and a fit to DFT's volumes"}, "values": {"filled_shells": {"Cm 6d": {"electrons_per_atom": 1.1, "centre_eV": -3.47, "lower_mark_eV": -5.2, "upper_mark_eV": -1.9}, "Cm 5f": {"electrons_per_atom": 7.1, "centre_eV": -1.15, "lower_mark_eV": -2.6, "upper_mark_eV": -0.4}, "Sb 5s": {"electrons_per_atom": 0.7, "centre_eV": -8.84, "lower_mark_eV": -9.9, "upper_mark_eV": -6.0}, "Sb 5p": {"electrons_per_atom": 1.1, "centre_eV": -5.55, "lower_mark_eV": -7.1, "upper_mark_eV": -4.1}, "O 2p": {"electrons_per_atom": 4.9, "centre_eV": -3.18, "lower_mark_eV": -5.4, "upper_mark_eV": -1.4}}, "shares_within_0.3_eV_of_the_valence_band_top_percent": {"Cm 5f": 63, "O 2p": 31, "Cm 6d": 2, "the rest": 2}, "shares_within_0.3_eV_of_the_conduction_band_bottom_percent": {"Sb 5s": 25, "O 2p": 22, "Cm 6d": 8, "Cm 5f": 4, "the rest": 42}, "shares_of_the_highest_filled_state_percent": {"Cm 5f": 60, "O 2p": 36, "Cm 6d": 1, "the rest": 2}, "shares_of_the_lowest_empty_state_percent": {"Sb 5s": 23, "O 2p": 19, "Cm 6d": 7, "Cm 5f": 2, "the rest": 50}}, "ground_state": {"method": "r²SCAN", "program": "our DFT code", "energy_above_hull_meV_per_atom": 0, "magnetic_order": "antiferromagnetic"}, "notes_on_the_results": {"notes": ["The rest of the states lies in shells that aren't named, such as most elements' outer s, or in no orbital, as between the atoms. At the conduction-band bottom it is so large that the named shells are a poor description. Most metals' empty p shells aren't projected on, so their neighbours' counts and shares take in part of that weight.", "The remaining notes are on the crystal's structure and ground state.", "The crystal's relaxation began in space group C222_1 with 22 atoms in the primitive cell, and ended within 0.03 Å of the higher symmetry of space group Cmcm."]}, "run_times": {"this_property": ["Our DFT code, r²SCAN single point with density of states (22 atoms, 4×4×4 k-mesh, 648-point k-mesh for the density of states, spin-polarised): 7.5 min on 16 vCPUs (Intel Xeon)."]}}